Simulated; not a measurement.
{"formula": "At2Br", "space_group": "C2", "property": "orbital make-up of the electronic states", "method": {"name": "r²SCAN+rVV10, with Löwdin's projections of the states", "program": "our DFT code", "known_error": "In our tests on 61 crystals, our DFT code and VASP agreed within 0.05 eV on a centre and 1 point on a share nine times in ten, but another choice of orbitals often changes a share by 10 to 60% of itself, and typically moves a centre by 0.1 eV, or by 0.3 for an early metal's d and 0.7 for a metal's p."}, "notes": ["Our DFT code projects the states on free atoms' orbitals, made orthogonal by Löwdin's method, and our own script averages over energy, so counts and shares are approximate.", "A shell's centre is the mean energy of the middle 80% of its filled states, over all its element's atoms, and its marks are the means around their 10% and 90% points. Its count includes its share of the bonds, so a formally empty shell has one too.", "Energies are from the valence-band top, and states are counted down to −17 eV. A shell may have gaps between its marks, so its centre is a mean and needn't be a level. Weight in a distant band can pull a mark far out, and the centre too.", "The shares of the highest filled and the lowest empty state are means over any states that are degenerate with them. Those within 0.3 eV can differ, since a flatter band nearby can outweigh that state.", "The rest of the states lies in shells that aren't named, such as most elements' outer s, or in no orbital, as between the atoms.", "These states are calculated without spin–orbit coupling, which would split At 6p and Br 4p, and could mix or swap the make-up of the band edges.", "The remaining notes are on the crystal's structure and ground state.", "Nearly all the compounds of At from which the hull is built are copies of like elements' compounds, so a missing competing phase is likelier than usual.", "Spin–orbit coupling, left out unless a result names it, is strong in At. In our r²SCAN tests it raised four astatides' formation energies by 0.2 eV per At atom, lowered KAtF₄'s by as much, and narrowed the astatides' gaps by up to 0.9 eV.", "The ground state's two gaps alone don't show whether spin–orbit coupling has inverted the bands.", "With spin–orbit coupling a gap in r²SCAN+rVV10 is usually too narrow, unless the bands are inverted, so it needn't be nearer the real one than the gap without."], "caution": "The crystal's structure or ground state is in some doubt; see the notes after the results.", "structure": {"cell": {"a": 7.494, "b": 4.667, "c": 14.335, "beta": 95.23}, "sites": [["At", "2a", 0, 0, 0], ["At", "2b", 0, 0.3287, 0.5], ["At", "4c", 0.0613, 0.6204, 0.1717], ["Br", "4c", 0.1732, 0.2878, 0.337]], "relaxed_in": "r²SCAN+rVV10", "starting_structure": "a guess, made by putting other elements into another crystal's structure, with its cell estimated from like compounds, by learned potentials and a fit to DFT's volumes"}, "values": {"filled_shells": {"At 6p": {"electrons_per_atom": 4.9, "centre_eV": -1.93, "lower_mark_eV": -4.6, "upper_mark_eV": -0.4}, "Br 4p": {"electrons_per_atom": 5.2, "centre_eV": -2.61, "lower_mark_eV": -4.7, "upper_mark_eV": -0.8}}, "shares_within_0.3_eV_of_the_valence_band_top_percent": {"At 6p": 79, "Br 4p": 20, "the rest": 1}, "shares_within_0.3_eV_of_the_conduction_band_bottom_percent": {"At 6p": 77, "Br 4p": 18, "the rest": 5}, "shares_of_the_highest_filled_state_percent": {"At 6p": 92, "Br 4p": 8}, "shares_of_the_lowest_empty_state_percent": {"At 6p": 80, "Br 4p": 14, "the rest": 5}}, "ground_state": {"method": "r²SCAN+rVV10", "program": "our DFT code", "energy_above_hull_meV_per_atom": 9, "magnetic_order": "none"}, "notes_on_the_results": {"notes": ["The remaining notes are on the crystal's structure and ground state.", "The crystal's relaxation moved far from the starting structure.", "At its size, the gap in r²SCAN+rVV10 is typically 20 to 40% too narrow, by our tests, and can be under half the real one."]}, "run_times": {"this_property": ["Our DFT code, r²SCAN+rVV10 single point with density of states (6 atoms, 192 k-points, 784-point k-mesh for the density of states): 83 s on 16 vCPUs (Intel Xeon)."]}}